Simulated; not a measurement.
{"subject": "Segregation of Mo to the Σ9 (221)[1-10] symmetric tilt boundary of Ir (fcc)", "series": ["Guests at the Σ9 (221)[1-10] symmetric tilt boundary of Ir (fcc), in which the guest changes", "Mo at the grain boundaries of Ir (fcc), in which the boundary changes", "Mo at the Σ9 (221)[1-10] symmetric tilt boundary of fcc metals, in which the host changes"], "method": "Plane-wave PAW r²SCAN in our DFT code, at a cutoff of 570 eV, with no spin–orbit coupling, zero-point energy or entropy. The periodic cell has 152 sites and one guest for every 0.89 nm² of the boundary, 9.8 Å from its images. Its size is fixed, and its second boundary, whose atoms are held, is 12.5 Å away. The learned potential PET-MAD proposed forms at the boundary from 21 starts. r²SCAN relaxed 6 of those forms, mostly the likeliest to be lowest. The perfect crystal, in a cell of 108 sites, was searched likewise. The starts had the guest both on sites and in holes, and an atom that it replaces goes to the perfect crystal. A guest beside a vacancy wasn't tried, and a large one may lie lower there. Relaxations ran to 0.015 eV/Å, looser than the program's default, on 4 k-points with a Gaussian smearing of 0.25 eV. Each energy is a single point on 28 k-points, at a smearing of 0.15 eV, with a search for lower electronic states, extrapolated to no smearing. In those the program solves a few k-points and interpolates to the rest, which isn't its default, and the search's trials take a coarser mesh. The other cells' meshes are about as dense. The other methods are such single points on r²SCAN's lowest structures, scaled to their own volume of Ir: PBEsol (330 eV, lengths × 0.9959) and RPBE (330 eV, lengths × 1.011). Neighbours are an element's atoms up to 1.25 times as far as its nearest. A segregation energy is a form's energy less that of the guest's lowest form in the perfect crystal, so a negative one means that the boundary binds it. Whether the guest would dissolve or precipitate isn't tested.", "known_errors": "In our tests on 14 cases in metals, twice the area moved the lowest segregation energy by 0.04 eV on average (6% of the mean size, and at most 0.20 eV), and the change in the work of separation by 0.05 eV on average (5% of the mean size, and at most 0.39 eV). Harder searches on other potentials found a form over 0.05 eV lower, in the bulk or at the boundary, in none of 40 random cases, and on the faces in 1 of 40.", "lab_check": "This sort missed its lab check, of segregation energies in metals. Differences between guests' enthalpies in one metal were off by 0.43 eV, or 139% of their measured size. The median of three of our higher-energy boundaries stood for a polycrystal. Ours is the lowest site's energy at 0 K, while a measurement is made hot, and averages over many sites.", "clean_boundary": {"method": "r²SCAN", "crystal": "fcc", "sigma": 9, "disorientation_deg": 38.94, "energy_J_m2": 1.286, "excess_volume_A": 0.3, "work_of_separation_J_m2": 4.45, "roomiest_hole_radius_A": 2.12, "roomiest_hole_radius_in_the_bulk_A": 1.92, "repeat_in_coincidence_cells": 1, "found_by": "A search of 1,811 trials on interatomic potentials, ranked by the learned PET-MAD, varied the grains' slide, the boundary's number of atoms and its repeat, at the crystal's composition. r²SCAN relaxed the lowest candidates, and this is the lowest of those that ended soundly, or the simplest that ties with it."}, "in_the_perfect_crystal": [{"form": "in place of Ir", "r²SCAN": {"site_without_the_guest": {"neighbours": "12 Ir at a mean 2.72 Å", "Voronoi_volume_A3": 14.2}, "guest_to_neighbours_A": {"Ir": [2.7, 2.7, 2.7, 2.7, 2.7, 2.7, 2.7, 2.7, 2.7, 2.7, 2.7, 2.7]}, "guest_Voronoi_volume_A3": 14.0, "largest_move_of_the_host_A": 0.03, "guest_Bader_charge_e": 1.23}}], "at_the_boundary": [{"form": "in place of Ir, 3.7 Å from the plane", "such_places_per_nm2": 9.02, "r²SCAN": {"site_without_the_guest": {"neighbours": "12 Ir at a mean 2.72 Å", "Voronoi_volume_A3": 14.2}, "guest_to_neighbours_A": {"Ir": [2.63, 2.69, 2.69, 2.7, 2.7, 2.71, 2.71, 2.71, 2.71, 2.75, 2.75, 2.76]}, "guest_Voronoi_volume_A3": 14.0, "largest_move_of_the_host_A": 0.03, "guest_Bader_charge_e": 1.25, "segregation_energy_eV": -0.2}}, {"form": "in place of Ir, 1.2 Å from the plane (the roomiest site)", "such_places_per_nm2": 9.02, "r²SCAN": {"site_without_the_guest": {"neighbours": "10 Ir at a mean 2.68 Å", "Voronoi_volume_A3": 15.4}, "guest_to_neighbours_A": {"Ir": [2.55, 2.58, 2.58, 2.69, 2.69, 2.73, 2.73, 2.78, 2.88, 2.88, 3.15]}, "guest_Voronoi_volume_A3": 15.5, "largest_move_of_the_host_A": 0.07, "guest_Bader_charge_e": 1.21, "segregation_energy_eV": 0.09}}, {"form": "in place of Ir, 3.0 Å from the plane (the tightest site)", "such_places_per_nm2": 9.02, "r²SCAN": {"site_without_the_guest": {"neighbours": "12 Ir at a mean 2.71 Å", "Voronoi_volume_A3": 14.0}, "guest_to_neighbours_A": {"Ir": [2.64, 2.66, 2.66, 2.69, 2.69, 2.7, 2.7, 2.71, 2.71, 2.71, 2.73, 2.74]}, "guest_Voronoi_volume_A3": 13.9, "largest_move_of_the_host_A": 0.02, "guest_Bader_charge_e": 1.22, "segregation_energy_eV": 0.1}}, {"form": "in place of Ir, 1.7 Å from the plane", "such_places_per_nm2": 9.02, "r²SCAN": {"site_without_the_guest": {"neighbours": "11 Ir at a mean 2.72 Å", "Voronoi_volume_A3": 15.1}, "guest_to_neighbours_A": {"Ir": [2.65, 2.65, 2.66, 2.66, 2.72, 2.73, 2.74, 2.75, 2.75, 2.81, 2.81, 3.28]}, "guest_Voronoi_volume_A3": 15.0, "largest_move_of_the_host_A": 0.07, "guest_Bader_charge_e": 1.19, "segregation_energy_eV": 0.15}}, {"form": "in place of Ir, 2.4 Å from the plane", "such_places_per_nm2": 9.02, "r²SCAN": {"site_without_the_guest": {"neighbours": "11 Ir at a mean 2.71 Å", "Voronoi_volume_A3": 15.1}, "guest_to_neighbours_A": {"Ir": [2.67, 2.67, 2.7, 2.7, 2.7, 2.7, 2.71, 2.71, 2.71, 2.72, 2.72]}, "guest_Voronoi_volume_A3": 15.0, "largest_move_of_the_host_A": 0.05, "guest_Bader_charge_e": 1.21, "segregation_energy_eV": 0.31}}, {"form": "in place of Ir, 0.6 Å from the plane", "such_places_per_nm2": 9.02, "r²SCAN": {"site_without_the_guest": {"neighbours": "10 Ir at a mean 2.67 Å", "Voronoi_volume_A3": 14.9}, "guest_to_neighbours_A": {"Ir": [2.54, 2.62, 2.62, 2.65, 2.66, 2.66, 2.69, 2.69, 2.73, 2.74]}, "guest_Voronoi_volume_A3": 14.7, "largest_move_of_the_host_A": 0.04, "guest_Bader_charge_e": 1.19, "segregation_energy_eV": 0.39}}], "lowest_form": {"segregation_energy_eV": {"r²SCAN": -0.2, "PBEsol": -0.19, "RPBE": -0.18}, "agreement": "The methods agree on the sign. In r²SCAN, PBEsol and RPBE the boundary binds the guest. They span 0.02 eV, or 10% of the largest.", "second_code": "On the same structures and the relaxations' k-points, VASP's r²SCAN differs from our DFT code's by -0.002 eV, or 1.0% of the value."}, "cohesion": {"method": "The cell is parted at the weakest cut that was found for the clean boundary (others may be as weak) by 13 Å of vacuum, with a dipole correction, and relaxed. The change in the work of separation is the guest's energy on the faces less that in its lowest form at the boundary (Rice and Wang's measure), so a positive one strengthens it and a negative one embrittles it. This is ideal brittle parting, with no plasticity, and it matters only as far as the guest gathers there. r²SCAN relaxed 3 of the potential's forms on the faces.", "lab_check": "This sort passed its lab check, of the sign of a guest's effect on cohesion in metals. Most of those measurements are loose, and the size of the change is unchecked.", "with_the_guest_in_its_lowest_form_on_or_just_under_either_face": {"form": "in place of Ir, 2.4 Å beneath the outermost plane of a face", "r²SCAN": {"site_without_the_guest": {"neighbours": "12 Ir at a mean 2.71 Å", "Voronoi_volume_A3": 14.0}, "guest_to_neighbours_A": {"Ir": [2.54, 2.64, 2.64, 2.69, 2.69, 2.72, 2.72, 2.74, 2.74, 2.74, 2.74, 2.75]}, "guest_Voronoi_volume_A3": 13.8, "largest_move_of_the_host_A": 0.03, "guest_Bader_charge_e": 1.28, "change_in_work_function_eV": -0.03, "segregation_energy_eV": -0.41}, "change_in_work_of_separation_eV_per_guest": {"r²SCAN": -0.21, "PBEsol": -0.2, "RPBE": -0.19}, "at_this_coverage": {"r²SCAN": {"J_m2": -0.04, "percent_of_the_clean_work": -0.9}}, "agreement": "The methods agree on the sign. In r²SCAN, PBEsol and RPBE it lowers the work of separation of the boundary. They span 0.02 eV, or 10% of the largest."}, "with_the_guest_left_where_that_cut_finds_it": "That cut misses the guest, which stays 3.0 Å under a face."}, "structure": {"about": "The lowest form at the boundary, relaxed in r²SCAN, in Å, from the guest outwards. The boundary is normal to z.", "cell": [[5.438, 8.156, 0.0], [-5.438, 8.156, 0.0], [0.0, 0.0, 24.958]], "atoms": "Mo 0.00 0.00 0.00; Ir 0.00 0.95 2.45; Ir -1.34 -2.22 -0.69; Ir 1.35 -2.22 -0.69; Ir -2.70 0.01 -0.07; Ir 2.70 0.01 -0.07; Ir -1.35 -1.39 1.89; Ir -1.35 2.28 0.55; Ir 1.36 -1.39 1.89; Ir 1.35 2.28 0.55; Ir -1.35 1.35 -1.98; Ir 1.35 1.35 -1.98; Ir 0.00 -0.88 -2.62; Ir -2.71 0.97 2.45; Ir 2.71 0.97 2.45; Ir 0.00 -3.61 1.21; Ir -2.71 -0.88 -2.63; Ir 2.72 -0.88 -2.62; Ir 0.00 3.65 -1.36; Ir 0.00 -0.94 4.16; Ir -1.36 3.15 3.07; Ir 1.36 3.15 3.07; Ir -2.71 -3.59 1.21; Ir 2.71 -3.59 1.21; Ir -4.08 -1.38 1.90; Ir 4.08 -1.38 1.90; Ir 0.00 -4.51 -1.36; Ir 0.00 4.56 1.20; Ir -1.36 -3.13 -3.26; Ir 1.36 -3.13 -3.26; Ir -2.71 3.62 -1.37; Ir 2.71 3.62 -1.37; Ir -4.07 1.36 -1.99; Ir 4.08 1.36 -1.99; Ir 0.00 2.74 -3.89; Ir -1.36 0.48 -4.56; Ir 1.36 0.48 -4.56; Ir -2.72 -0.92 4.16; Ir 2.72 -0.92 4.16; Ir 0.00 -1.78 -5.20; Ir -2.73 2.75 -3.91; Ir 2.73 2.75 -3.91; Ir 1.36 -3.11 4.78; Ir -1.36 -3.11 4.78; Ir 0.00 2.72 5.34; Ir -1.36 -5.02 3.06; Ir 1.36 -5.02 3.06; Ir -1.36 -5.87 0.55; Ir 1.37 -5.87 0.55; Ir -1.36 5.92 -0.69; Ir 1.37 5.92 -0.69; Ir -2.72 -1.78 -5.19; Ir 2.72 -1.78 -5.19; Ir -4.08 0.48 -4.56; Ir 4.08 0.48 -4.56; Ir -1.36 5.02 -3.26; Ir 1.36 5.02 -3.26; Ir 1.36 0.49 6.01; Ir -1.36 0.49 6.01; Ir 2.72 2.71 5.33; Ir -2.72 2.71 5.33; Ir 0.00 -5.41 -3.89; Ir 0.00 1.84 -6.46; Ir 0.00 -1.78 6.67; Ir -1.36 5.05 4.77; Ir 1.36 5.05 4.77; Ir -1.36 -4.06 -5.81; Ir 1.36 -4.06 -5.81; Ir -1.36 4.10 -5.81; Ir 1.36 4.10 -5.81; Ir -2.72 1.84 -6.47; Ir 2.72 1.83 -6.47; Ir -1.36 -0.39 -7.14; Ir 1.36 -0.38 -7.14; Ir -4.08 0.49 6.02; Ir 4.08 0.49 6.02; Ir -2.72 -1.78 6.67; Ir 2.72 -1.78 6.67; Ir 0.00 -7.20 2.44; Ir 0.00 -5.45 5.33; Ir 0.00 7.27 -2.62; Ir 0.00 1.85 7.92; Ir 0.00 -8.14 -0.06; Ir 0.00 -2.72 -7.70; Ir 0.00 6.38 -5.19; Ir -4.08 -0.38 -7.14; Ir 4.08 -0.38 -7.14; Ir 0.00 7.23 4.16; Ir -1.36 -4.06 7.29; Ir 1.36 -4.06 7.29; Ir -1.36 4.10 7.29; Ir 1.36 4.10 7.29; Ir -2.72 1.85 7.92; Ir 2.72 1.85 7.92; Ir -2.72 -2.72 -7.70; Ir 2.72 -2.72 -7.70; Ir -1.36 -0.42 8.59; Ir 1.36 -0.42 8.59; Ir -1.36 3.26 -8.32; Ir 1.36 3.26 -8.32; Ir 0.00 -6.32 -6.46; Ir 0.00 6.38 6.67; Ir 0.00 5.44 -7.70; Ir 0.00 -0.82 -9.41; Ir -4.08 -0.42 8.59; Ir 4.08 -0.42 8.59; Ir 0.00 -2.71 9.22; Ir -1.36 -4.90 -8.32; Ir 1.36 -4.90 -8.32; Ir -2.72 -0.82 -9.41; Ir 2.72 -0.82 -9.41; Ir 2.72 -2.71 9.22; Ir -2.72 -2.71 9.22; Ir 0.00 -6.31 7.92; Ir -1.36 1.36 -10.03; Ir 1.36 1.36 -10.03; Ir -1.36 3.20 9.85; Ir 1.36 3.20 9.85; Ir 0.00 0.96 10.49; Ir 0.00 5.45 9.22; Ir -2.72 0.96 10.49; Ir 2.72 0.96 10.49; Ir -4.08 1.36 -10.03; Ir 4.08 1.36 -10.03; Ir -1.36 -4.96 9.85; Ir 1.36 -4.96 9.85; Ir 0.00 3.69 -10.59; Ir -1.36 -1.33 11.12; Ir 1.36 -1.33 11.12; Ir 0.00 -4.46 -10.59; Ir -2.72 3.69 -10.59; Ir 2.72 3.69 -10.59; Ir -1.36 -2.24 -11.27; Ir 1.36 -2.24 -11.27; Ir -4.08 -1.33 11.12; Ir 4.08 -1.33 11.12; Ir 0.00 0.03 -11.92; Ir 0.00 7.33 -9.41; Ir -2.72 0.03 -11.92; Ir 2.72 0.03 -11.92; Ir 0.00 -3.60 11.79; Ir -2.72 -3.60 11.79; Ir 2.72 -3.60 11.79; Ir 0.00 4.56 11.79; Ir -1.36 2.30 12.41; Ir 1.36 2.30 12.41; Ir 0.00 -7.20 10.49; Ir -1.36 5.92 -11.27; Ir 1.36 5.92 -11.27; Ir 1.36 -5.85 12.41; Ir -1.36 -5.85 12.41; Ir 0.00 -8.13 -11.92"}, "run_times": ["relaxations with the learned potential PET-MAD, which propose the guest's sites, 3 runs (108 to 152 atoms): 116 to 237 s each on 16 vCPUs (AMD EPYC).", "r²SCAN relaxation in our DFT code, 4 runs (108 to 109 atoms): 135 to 540 s each on 8 vCPUs (AMD EPYC, Intel Xeon).", "r²SCAN single point, with a search for lower electronic states, in our DFT code, 9 runs (108 to 152 atoms): 302 to 3,604 s each on 16 vCPUs (AMD EPYC, Intel Xeon).", "PBEsol stresses of the perfect crystal, for its lattice, in our DFT code (1 atoms): 5 s on 16 vCPUs (AMD EPYC).", "PBEsol single point, with a search for lower electronic states, in our DFT code, 2 runs (108 atoms): 139 to 237 s each on 8 vCPUs (AMD EPYC).", "RPBE stresses of the perfect crystal, for its lattice, in our DFT code (1 atoms): 5 s on 16 vCPUs (AMD EPYC).", "RPBE single point, with a search for lower electronic states, in our DFT code, 2 runs (108 atoms): 145 to 235 s each on 8 vCPUs (AMD EPYC).", "r²SCAN relaxation in our DFT code, 2 runs (152 atoms): 17 to 19 s each on one H200.", "r²SCAN relaxation in our DFT code, 10 runs (152 atoms): 223 to 653 s each on 16 vCPUs (AMD EPYC, Intel Xeon, Intel Xeon 6975P-C).", "PBEsol single point, with a search for lower electronic states, in our DFT code, 3 runs (152 atoms): 32 to 37 s each on one H100.", "PBEsol single point, with a search for lower electronic states, in our DFT code, 2 runs (152 atoms): 29 to 31 s each on one H200.", "RPBE single point, with a search for lower electronic states, in our DFT code, 3 runs (152 atoms): 24 to 31 s each on one H100.", "RPBE single point, with a search for lower electronic states, in our DFT code, 2 runs (152 atoms): 24 to 31 s each on one H200.", "r²SCAN relaxation in our DFT code (152 atoms): 24 s on one H100.", "r²SCAN single point, with a search for lower electronic states, in our DFT code (152 atoms): 83 s on one H200.", "r²SCAN single point, with a search for lower electronic states, in our DFT code, 2 runs (152 atoms): 96 to 103 s each on one H100."]}